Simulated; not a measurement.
{"formula": "Cs2HgS2", "space_group": "Pbam", "property": "effective masses", "method": {"name": "r²SCAN+rVV10 without spin–orbit coupling or phonons, as the bare bands' conductivity masses, averaged over each edge's carriers at 300 K", "program": "The DFT code and BoltzTraP2 26.3.1", "known_error": "We have no test on bands as narrow as its holes', whose masses depend strongly on the functional, and whose real carriers often hop as small polarons, while in our tests the electrons' masses of 12 semiconductors were 8% off HSE06's."}, "notes": ["A carrier's mass is the harmonic mean over directions.", "The distance to the next band is the least at one k-point, among the states within 0.1 eV of the edge.", "Coordinates of k are in the reciprocal axes of the conventional cell.", "The remaining notes are on the crystal's structure and ground state.", "The gap in r²SCAN+rVV10 is typically 20 to 30% too narrow, by our tests."], "values": {"electron_mass_mₑ": 0.72, "electron_masses_by_direction_mₑ": {"along a": 0.43, "along c": 0.89, "along b": 1.3}, "electron_density_of_states_mass_mₑ": 0.82, "effective_density_of_conduction_states_at_300_K_per_cm3": 1.9e+19, "conduction_bottom_at": "Γ", "distance_to_the_next_conduction_band_eV": 0.0, "hole_mass_mₑ": 4.2, "hole_masses_by_direction_mₑ": {"along c": 1.8, "along a": 7.7, "along b": 29}, "hole_density_of_states_mass_mₑ": 7.1, "effective_density_of_valence_states_at_300_K_per_cm3": 4.8e+20, "valence_top_at": "near k = (0.4, 0, 0)", "distance_to_the_next_valence_band_eV": 0.0}, "structure": {"cell": {"a": 7.926, "b": 10.108, "c": 4.529}, "sites": [["Cs", "4g", 0.1044, 0.3325, 0], ["Hg", "2b", 0, 0, 0.5], ["S", "4h", 0.2336, 0.5925, 0.5]], "relaxed_in": "r²SCAN+rVV10", "starting_structure": "a guess, made by putting other elements into another crystal's structure, and relaxing or resizing it with learned potentials"}, "ground_state": {"method": "r²SCAN+rVV10", "program": "dft", "energy_above_hull_meV_per_atom": 0, "magnetic_order": "none"}, "run_times": {"this_property": ["r²SCAN+rVV10 single point with band energies, 6 runs (10 atoms, 45 k-points): from 7 s (bands at 36 k-points) to 33 s (bands at 320 k-points) on 16 vCPUs (Intel Xeon), summing to 1.9 min.", "r²SCAN+rVV10 single point with band energies (10 atoms, 45 k-points, bands at 1 k-point): 8 s on 4 vCPUs (Intel Xeon).", "BoltzTraP2, band interpolation and Boltzmann transport (10 atoms, 7 bands, 603 irreducible k-points): 15 s on 4 vCPUs (AMD EPYC).", "Together these used 32 vCPU-minutes."]}}